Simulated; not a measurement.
{"material": "Pm-3m LaAlO₃(110) on Pnma CaSnO₃(010)", "family": "junctions of semiconductors and insulators", "design": {"substrate": "CaSnO3", "film": "LaAlO3 Pm-3m", "fit": 1}, "method": "One abrupt interface between two stoichiometric slabs in vacuum, at 0 K, with the film strained to the substrate. Indices are on the axes of each space group's standard setting. Each crystal was relaxed beforehand in r²SCAN+rVV10 in VASP. The learned potential PET-MAD ranked its faces and endings, and with D3 chose the arrangement, and but for magnetic metals and some other magnets set the film's thinning and inner displacements and each slab's far face, which DFT holds as they are. r²SCAN+rVV10 in our DFT code (PAW, 480 eV, dipole correction) relaxed up to 6 Å on each side of the interface, and the same atoms of each slab alone, for up to three pairs of endings. The values are those of the pair with the highest work of separation less the cost of its two cuts, which is the potential's less what the bare slabs gain in DFT. Band edges are those of the unstrained bulk crystals in HSE06, plus any spin–orbit shift from r²SCAN in VASP, lined up by the atoms' potentials in each slab's middle, and followed to the interface along any field there.", "check_against_measurements": {"summary": "The valence offsets were compared with published measurements on 103 pairs, whatever face was measured, and the conduction offsets on 40, many of them derived from measured gaps. They were 0.91 and 0.93 eV off (root mean square). Half of the valence offsets were within 0.38 eV, but 19 missed by over 1 eV, and the worst by 3.9 eV. Sorted afterwards, those with a face that is said to be made neutral by a partly filled plane, or with a warning of a field, did no better than predicting no change, and those with a gap of over 6 eV were about 1.2 eV off. The work and the dipole are unchecked. About a fifth of the library was added after this comparison: most of its magnets, ordered alloys and semimetals, every crystal of over 24 atoms, and those with Pr, Nd or a noble gas.", "properties": {"valence offset": {"bar": "missed, with a mean error in a change of 0.92 eV, against a bar of 0.35 and 1.76 for predicting no change", "least_change_taken_as_resolved": "0.95 eV"}, "conduction offset": {"bar": "missed, with a mean error in a change of 0.70 eV, against a bar of 0.35 and 1.42 for predicting no change", "least_change_taken_as_resolved": "0.95 eV"}}}, "warnings": ["Nothing tests how far the two crystals would react in time, or whether this interface could be grown. Other faces, endings or oxygen contents can give very different values."], "caution": "Some of these results are doubtful; see the notes after them.", "substrate": {"formula": "CaSnO3", "space_group": "Pnma", "lattice_lengths_A": [5.683, 7.885, 5.51], "face": "(010)", "cells_in_the_ending": 1, "outer_planes_before_relaxing": "O₂, Sn₂ at 0.4 Å, O₂ at 0.9 Å, Ca₂O₂ at 2.4 Å", "on_the_relaxed_bare_face": "each element's outermost atom lies at a depth of 0.0 Å for O, 0.4 Å for Sn and 2.3 Å for Ca", "hse06_gap_eV": 4.21, "r2scan_rvv10_gap_without_spin_orbit_coupling_eV": 3.25, "spin_orbit_coupling_included": true, "bare_ionisation_energy_eV": 7.58, "bare_electron_affinity_eV": 3.37}, "film": {"formula": "LaAlO3", "space_group": "Pm-3m", "lattice_lengths_A": [3.775, 3.775, 3.775], "face": "(110)", "cells_in_the_ending": 1, "outer_planes_before_relaxing": "O, LaAlO at 1.3 Å, O₂ at 2.7 Å (the cut goes through a plane of O₂, and leaves it partly filled, with O)", "on_the_relaxed_bare_face": "each element's outermost atom lies at a depth of 0.0 Å for O, 0.9 Å for La and 1.1 Å for Al", "note": "The lattice lengths are the unstrained crystal's, and the bare levels the strained film's.", "hse06_gap_eV": 4.87, "r2scan_rvv10_gap_without_spin_orbit_coupling_eV": 4.0, "spin_orbit_coupling_included": true, "bare_ionisation_energy_eV": 7.33, "bare_electron_affinity_eV": 2.47}, "fit": "3 cells of LaAlO₃(110) on 2 of CaSnO₃(010), with [1-10] along [001], in 62.6 Å² and 205 atoms; the film is strained by +3.2% and +0.4% in the plane and −0.5% along its normal", "values": {"valence_offset_eV": 0.28, "conduction_offset_eV": 0.94, "work_of_separation_J_per_m2": 2.01, "shortest_distance_across_A": 1.88, "interface_dipole_eV": 0.04, "alignment": "staggered (type II), with the lower conduction edge in CaSnO₃ and the higher valence edge in LaAlO₃"}, "standard_errors": {}, "definitions": {"valence_offset_eV": "The film's valence edge less the substrate's.", "conduction_offset_eV": "The film's conduction edge less the substrate's.", "work_of_separation_J_per_m2": "The energy to part the interface into two relaxed slabs, with the film still strained.", "shortest_distance_across_A": "The shortest distance between an atom of the substrate and one of the film.", "interface_dipole_eV": "How far joining raises the film's levels against the substrate's, from where a common vacuum level puts them."}, "search": ["the learned potential PET-MAD, with D3's dispersion, relaxed 32 placings of 2 pairs of endings, and has a work of separation of 2.09 J/m² for this one", "CaSnO₃ ends, before relaxing and in one cell of its face, in O₂, Sn₂ at 0.4 Å, O₂ at 0.9 Å, Ca₂O₂ at 2.4 Å", "LaAlO₃ ends, before relaxing and in one cell of its face, in O, LaAlO at 1.3 Å, O₂ at 2.7 Å (the cut goes through a plane of O₂, and leaves it partly filled, with O)"], "other_endings": ["in the same DFT with CaSnO₃ ending in Ca₂O₂, O₂ at 1.5 Å, Sn₂ at 2.0 Å, O₂ at 2.4 Å, which ranks 0.74 J/m² behind: valence offset +1.15 eV, conduction offset +1.81 eV, dipole +2.37 eV and work of separation 1.28 J/m², with a bare ionisation energy of 6.10 eV for CaSnO₃ and Al–O nearest across (its joined cell's furthest atom, of O, moved 1.56 Å; less sure, for a rearranged joined cell)"], "bonding": "shortest distance across 1.88 Å (Al–O, the film's atom first); contacts within 1.17 times their covalent radii and 0.7 Å of both atoms' shortest: Al–O 1.6 per nm² at 1.88 Å, O–Sn 4.8 per nm² at 1.96–2.07 Å, La–O 6.4 per nm² at 2.44–2.57 Å", "structure": {"cell_A": [[5.51, 0.0, 0.0], [0.0, 11.366, 0.0], [0.0, 0.0, 51.2]], "symbols": "Ca Ca O O O O Sn Sn O O Ca Ca O O O O Sn Sn O O Ca Ca O O O O Sn Sn O O Ca Ca O O O O Sn Sn O O Ca Ca O O O O Sn Sn O O Ca Ca O O O O Sn Sn O O Ca Ca O O O O Sn Sn O O Ca Ca O O O O Sn Sn O O Ca Ca O O O O Sn Sn O O Ca Ca O O O O Sn Sn O O O La Al O O O La Al O O O La Al O O O La Al O O O La Al O O O La Al O O O La Al O O O La Al O O O La Al O O O La Al O O O La Al O O O La Al O O O La Al O O O La Al O O O La Al O O O La Al O O O La Al O O O La Al O O O La Al O O O La Al O O O La Al O O", "substrate_atoms": 100, "positions_from_the_learned_potential_A": [[2.88, 0.35, 6.98], [5.38, 3.2, 6.98], [3.23, 2.62, 6.79], [5.04, 5.46, 6.79], [1.04, 1.75, 8.36], [1.72, 4.59, 8.36], [0.02, 0.01, 8.75], [2.74, 2.85, 8.75], [4.46, 3.94, 9.17], [3.8, 1.1, 9.17], [2.83, 5.37, 10.74], [5.44, 2.53, 10.74], [2.18, 3.06, 10.72], [0.57, 0.22, 10.72], [3.84, 1.14, 12.27], [4.42, 3.98, 12.27], [2.76, 2.84, 12.69], [0.0, 0.0, 12.69], [1.67, 4.54, 13.12], [1.09, 1.7, 13.12], [2.68, 0.31, 14.66], [0.08, 3.15, 14.66], [3.32, 2.62, 14.66], [4.94, 5.47, 14.66], [1.09, 1.7, 16.21], [1.67, 4.54, 16.21], [0.0, 0.0, 16.64], [2.76, 2.84, 16.64], [4.42, 3.98, 17.06], [3.84, 1.14, 17.06], [2.83, 5.38, 18.61], [5.43, 2.54, 18.61], [2.19, 3.06, 18.61], [0.57, 0.22, 18.61], [3.85, 1.14, 20.17], [4.42, 3.99, 20.14], [2.77, 2.85, 20.57], [0.01, 0.01, 20.57], [1.65, 4.53, 20.97], [1.11, 1.7, 21.01], [2.7, 0.32, 22.49], [0.14, 3.15, 22.55], [3.4, 2.65, 22.55], [4.87, 5.46, 22.58], [1.29, 1.59, 23.99], [1.55, 4.41, 23.91], [0.13, 0.06, 24.48], [2.8, 2.92, 24.5], [4.32, 4.23, 25.17], [4.02, 1.18, 24.98], [2.88, 6.04, 6.98], [5.38, 8.88, 6.98], [3.23, 8.3, 6.79], [5.04, 11.14, 6.79], [1.04, 7.43, 8.36], [1.72, 10.27, 8.36], [0.02, 5.69, 8.75], [2.74, 8.53, 8.75], [4.46, 9.63, 9.17], [3.8, 6.78, 9.17], [2.83, 11.05, 10.74], [5.44, 8.21, 10.74], [2.18, 8.75, 10.72], [0.57, 5.9, 10.72], [3.84, 6.82, 12.27], [4.42, 9.67, 12.27], [2.76, 8.52, 12.69], [0.0, 5.68, 12.69], [1.67, 10.22, 13.12], [1.09, 7.38, 13.12], [2.68, 5.99, 14.66], [0.08, 8.83, 14.66], [3.32, 8.31, 14.66], [4.94, 11.15, 14.66], [1.09, 7.38, 16.21], [1.67, 10.22, 16.21], [0.0, 5.68, 16.64], [2.76, 8.52, 16.64], [4.42, 9.67, 17.06], [3.84, 6.82, 17.06], [2.83, 11.06, 18.61], [5.43, 8.22, 18.61], [2.19, 8.74, 18.61], [0.57, 5.9, 18.61], [3.83, 6.82, 20.18], [4.44, 9.65, 20.19], [2.75, 8.53, 20.58], [5.49, 5.68, 20.57], [1.68, 10.25, 20.93], [1.08, 7.38, 20.9], [2.64, 5.95, 22.48], [0.04, 8.82, 22.35], [3.35, 8.33, 22.6], [4.89, 11.12, 22.58], [1.09, 7.32, 23.71], [1.53, 10.11, 23.76], [0.03, 5.78, 24.52], [2.49, 8.49, 24.5], [5.19, 10.22, 26.07], [3.95, 7.25, 25.24], [2.65, 6.26, 44.41], [3.63, 4.37, 43.46], [1.13, 6.26, 43.35], [0.85, 4.36, 43.49], [5.02, 6.26, 42.26], [2.2, 6.26, 41.89], [0.9, 4.37, 40.75], [3.7, 6.26, 40.76], [3.74, 4.36, 40.77], [2.41, 6.26, 39.35], [5.13, 6.26, 39.49], [3.7, 4.36, 38.11], [0.94, 6.26, 38.11], [0.94, 4.36, 38.11], [5.07, 6.26, 36.78], [2.32, 6.26, 36.78], [0.94, 4.36, 35.45], [3.7, 6.26, 35.45], [3.7, 4.36, 35.45], [2.32, 6.26, 34.12], [5.07, 6.26, 34.12], [3.7, 4.36, 32.79], [0.94, 6.26, 32.79], [0.94, 4.36, 32.79], [5.05, 6.27, 31.49], [2.3, 6.24, 31.43], [0.94, 4.35, 30.23], [3.71, 6.26, 30.14], [3.76, 4.34, 30.13], [2.43, 6.24, 28.72], [5.04, 6.27, 28.83], [3.74, 4.35, 27.53], [0.95, 6.26, 27.73], [0.72, 4.29, 27.8], [1.19, 6.19, 26.05], [2.65, 10.05, 44.41], [3.63, 8.16, 43.46], [1.13, 10.05, 43.35], [0.85, 8.15, 43.49], [5.02, 10.05, 42.26], [2.2, 10.05, 41.89], [0.9, 8.16, 40.75], [3.7, 10.05, 40.76], [3.74, 8.15, 40.77], [2.41, 10.05, 39.35], [5.13, 10.05, 39.49], [3.7, 8.15, 38.11], [0.94, 10.05, 38.11], [0.94, 8.15, 38.11], [5.07, 10.05, 36.78], [2.32, 10.05, 36.78], [0.94, 8.15, 35.45], [3.7, 10.05, 35.45], [3.7, 8.15, 35.45], [2.32, 10.05, 34.12], [5.07, 10.05, 34.12], [3.7, 8.15, 32.79], [0.94, 10.05, 32.79], [0.94, 8.15, 32.79], [5.08, 10.02, 31.46], [2.31, 10.02, 31.48], [0.94, 8.24, 30.17], [3.68, 10.08, 30.13], [3.7, 8.17, 30.15], [2.3, 10.08, 28.82], [5.03, 10.17, 28.77], [3.85, 8.23, 27.52], [0.98, 10.01, 27.39], [0.78, 8.17, 27.76], [2.45, 9.62, 26.24], [2.65, 2.47, 44.41], [3.63, 0.58, 43.46], [1.13, 2.47, 43.35], [0.85, 0.58, 43.49], [5.02, 2.47, 42.26], [2.2, 2.47, 41.89], [0.9, 0.58, 40.75], [3.7, 2.47, 40.76], [3.74, 0.58, 40.77], [2.41, 2.47, 39.35], [5.13, 2.47, 39.49], [3.7, 0.58, 38.11], [0.94, 2.47, 38.11], [0.94, 0.58, 38.11], [5.07, 2.47, 36.78], [2.32, 2.47, 36.78], [0.94, 0.58, 35.45], [3.7, 2.47, 35.45], [3.7, 0.58, 35.45], [2.32, 2.47, 34.12], [5.07, 2.47, 34.12], [3.7, 0.58, 32.79], [0.94, 2.47, 32.79], [0.94, 0.58, 32.79], [5.18, 2.47, 31.36], [2.44, 2.52, 31.6], [0.91, 0.51, 30.09], [3.67, 2.42, 30.15], [3.67, 0.57, 30.27], [2.16, 2.46, 29.06], [4.85, 2.28, 28.51], [3.61, 0.49, 27.26], [1.04, 2.47, 27.65], [1.1, 0.61, 27.42], [2.41, 2.69, 26.47]], "relaxed_positions_A": [[2.88, 0.35, 6.98], [5.38, 3.2, 6.98], [3.23, 2.62, 6.79], [5.04, 5.46, 6.79], [1.04, 1.75, 8.36], [1.72, 4.59, 8.36], [0.02, 0.01, 8.75], [2.74, 2.85, 8.75], [4.46, 3.94, 9.17], [3.8, 1.1, 9.17], [2.83, 5.37, 10.74], [5.44, 2.53, 10.74], [2.18, 3.06, 10.72], [0.57, 0.22, 10.72], [3.84, 1.14, 12.27], [4.42, 3.98, 12.27], [2.76, 2.84, 12.69], [0.0, 0.0, 12.69], [1.67, 4.54, 13.12], [1.09, 1.7, 13.12], [2.68, 0.31, 14.66], [0.08, 3.15, 14.66], [3.32, 2.62, 14.66], [4.94, 5.47, 14.66], [1.09, 1.7, 16.21], [1.67, 4.54, 16.21], [0.0, 0.0, 16.64], [2.76, 2.84, 16.64], [4.42, 3.98, 17.06], [3.84, 1.14, 17.06], [2.83, 5.38, 18.61], [5.43, 2.54, 18.61], [2.19, 3.06, 18.61], [0.57, 0.22, 18.61], [3.85, 1.14, 20.16], [4.41, 4.0, 20.12], [2.77, 2.85, 20.58], [0.0, 0.02, 20.58], [1.65, 4.54, 20.96], [1.1, 1.7, 21.0], [2.7, 0.32, 22.5], [0.14, 3.15, 22.56], [3.4, 2.65, 22.54], [4.88, 5.46, 22.56], [1.29, 1.59, 23.99], [1.56, 4.42, 23.91], [0.13, 0.05, 24.48], [2.8, 2.92, 24.5], [4.33, 4.22, 25.14], [4.01, 1.16, 24.96], [2.88, 6.04, 6.98], [5.38, 8.88, 6.98], [3.23, 8.3, 6.79], [5.04, 11.14, 6.79], [1.04, 7.43, 8.36], [1.72, 10.27, 8.36], [0.02, 5.69, 8.75], [2.74, 8.53, 8.75], [4.46, 9.63, 9.17], [3.8, 6.78, 9.17], [2.83, 11.05, 10.74], [5.44, 8.21, 10.74], [2.18, 8.75, 10.72], [0.57, 5.9, 10.72], [3.84, 6.82, 12.27], [4.42, 9.67, 12.27], [2.76, 8.52, 12.69], [0.0, 5.68, 12.69], [1.67, 10.22, 13.12], [1.09, 7.38, 13.12], [2.68, 5.99, 14.66], [0.08, 8.83, 14.66], [3.32, 8.31, 14.66], [4.94, 11.15, 14.66], [1.09, 7.38, 16.21], [1.67, 10.22, 16.21], [0.0, 5.68, 16.64], [2.76, 8.52, 16.64], [4.42, 9.67, 17.06], [3.84, 6.82, 17.06], [2.83, 11.06, 18.61], [5.43, 8.22, 18.61], [2.19, 8.74, 18.61], [0.57, 5.9, 18.61], [3.84, 6.83, 20.17], [4.44, 9.66, 20.17], [2.75, 8.53, 20.58], [5.49, 5.68, 20.58], [1.69, 10.25, 20.92], [1.08, 7.39, 20.89], [2.64, 5.95, 22.49], [0.04, 8.83, 22.35], [3.34, 8.34, 22.6], [4.9, 11.12, 22.58], [1.08, 7.32, 23.69], [1.52, 10.11, 23.76], [0.03, 5.78, 24.52], [2.48, 8.49, 24.5], [5.19, 10.22, 26.06], [3.94, 7.23, 25.22], [2.66, 6.26, 44.43], [3.63, 4.37, 43.47], [1.13, 6.26, 43.37], [0.85, 4.36, 43.51], [5.02, 6.26, 42.28], [2.2, 6.26, 41.91], [0.9, 4.37, 40.77], [3.7, 6.26, 40.78], [3.74, 4.36, 40.79], [2.41, 6.26, 39.37], [5.14, 6.26, 39.51], [3.7, 4.37, 38.12], [0.94, 6.26, 38.12], [0.94, 4.37, 38.12], [5.08, 6.26, 36.8], [2.32, 6.26, 36.8], [0.94, 4.37, 35.47], [3.7, 6.26, 35.47], [3.7, 4.37, 35.47], [2.32, 6.26, 34.14], [5.08, 6.26, 34.14], [3.7, 4.37, 32.81], [0.94, 6.26, 32.81], [0.94, 4.37, 32.81], [5.06, 6.27, 31.49], [2.3, 6.24, 31.43], [0.95, 4.35, 30.23], [3.71, 6.26, 30.15], [3.76, 4.34, 30.13], [2.43, 6.23, 28.72], [5.03, 6.26, 28.82], [3.74, 4.35, 27.54], [0.95, 6.26, 27.72], [0.73, 4.29, 27.79], [1.17, 6.21, 26.05], [2.66, 10.05, 44.43], [3.63, 8.16, 43.47], [1.13, 10.05, 43.37], [0.85, 8.15, 43.51], [5.02, 10.05, 42.28], [2.2, 10.05, 41.91], [0.9, 8.16, 40.77], [3.7, 10.05, 40.78], [3.74, 8.15, 40.79], [2.41, 10.05, 39.37], [5.14, 10.05, 39.51], [3.7, 8.15, 38.12], [0.94, 10.05, 38.12], [0.94, 8.15, 38.12], [5.08, 10.05, 36.8], [2.32, 10.05, 36.8], [0.94, 8.15, 35.47], [3.7, 10.05, 35.47], [3.7, 8.15, 35.47], [2.32, 10.05, 34.14], [5.08, 10.05, 34.14], [3.7, 8.15, 32.81], [0.94, 10.05, 32.81], [0.94, 8.15, 32.81], [5.08, 10.02, 31.47], [2.31, 10.03, 31.48], [0.95, 8.23, 30.18], [3.68, 10.09, 30.14], [3.7, 8.17, 30.14], [2.31, 10.09, 28.81], [5.03, 10.18, 28.77], [3.85, 8.23, 27.53], [0.98, 10.02, 27.39], [0.78, 8.17, 27.77], [2.44, 9.62, 26.23], [2.66, 2.47, 44.43], [3.63, 0.58, 43.47], [1.13, 2.47, 43.37], [0.85, 0.58, 43.51], [5.02, 2.47, 42.28], [2.2, 2.47, 41.91], [0.9, 0.58, 40.77], [3.7, 2.47, 40.78], [3.74, 0.58, 40.79], [2.41, 2.47, 39.37], [5.14, 2.47, 39.51], [3.7, 0.58, 38.12], [0.94, 2.47, 38.12], [0.94, 0.58, 38.12], [5.08, 2.47, 36.8], [2.32, 2.47, 36.8], [0.94, 0.58, 35.47], [3.7, 2.47, 35.47], [3.7, 0.58, 35.47], [2.32, 2.47, 34.14], [5.08, 2.47, 34.14], [3.7, 0.58, 32.81], [0.94, 2.47, 32.81], [0.94, 0.58, 32.81], [5.18, 2.47, 31.37], [2.43, 2.52, 31.6], [0.91, 0.52, 30.11], [3.67, 2.43, 30.16], [3.66, 0.58, 30.27], [2.17, 2.46, 29.05], [4.86, 2.28, 28.53], [3.62, 0.49, 27.27], [1.05, 2.47, 27.64], [1.09, 0.61, 27.4], [2.42, 2.68, 26.46]], "largest_force_eV_per_A": 0.078}, "notes_on_the_results": {"warnings": ["LaAlO₃'s bare levels, and so the dipole, are those of its partly filled plane, and may be far from a real surface's. So may the line-up, where the crystals hardly bond.", "The joined cell has rearranged, moving an atom of O in CaSnO₃ by 1.5 Å, and another search could end elsewhere.", "The crystals have begun to react or mix, and the values include that. These atoms have lost at least half of their shortest bonds to their own crystal, and are bonded to the other: 1 O of CaSnO₃ (from Sn to Al)."]}, "run_times": ["structure search with the learned potential PET-MAD and D3 (205 atoms): 603 s on 16 vCPUs (Intel Xeon).", "r²SCAN+rVV10 potentials and edges of a bulk crystal in our DFT code, 2 runs (5 to 20 atoms): 4 to 6 s each on 16 vCPUs (AMD EPYC).", "HSE06 band edges of a bulk crystal in our DFT code (20 atoms): 8 s on 60 vCPUs (AMD EPYC).", "HSE06 band edges of a bulk crystal in our DFT code (5 atoms): 5 s on 16 vCPUs (AMD EPYC).", "r²SCAN+rVV10 relaxation of a slab in our DFT code, 5 runs (100 to 205 atoms): 80 to 970 s each on 16 vCPUs (AMD EPYC).", "r²SCAN+rVV10 single point of a slab in our DFT code, 5 runs (100 to 205 atoms): 43 to 250 s each on 16 vCPUs (AMD EPYC, Intel Xeon)."]}